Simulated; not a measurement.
{"material": "amorphous Ge₃₅Si₁₆Se₃₄.₃Te₁₄.₇", "family": "chalcogenide glasses", "design": {"Ge": 35, "As": 0, "Sb": 0, "Si": 16, "Ga": 0, "chalcogens": {"Se": 70, "Te": 30}}, "nominal_atomic_percent": {"Ge": 35, "Si": 16, "Se": 34.3, "Te": 14.7}, "method": "One small cell of this glass, which a learned potential quenched from the melt. r²SCAN-D3 in the DFT code relaxed the atoms without spin, in a cell whose volume the potential had set, and HSE06 was run on the result. A gap lies between a cell's highest filled and lowest empty levels at Γ. The gap without tail states leaves about four orbitals per hundred atoms out of each band. The formation energy is from the elements' crystals, with no correction. The quench is many orders of magnitude faster than any real melt's, and the glass has no hydrogen or pores, so a deposited film may be denser or lighter. This composition may crystallise or unmix when it is really melted. In tests r²SCAN-D3 lowered the potential's resting cells by 20 to 75 meV/atom, so the potential's structures are approximate.", "check_against_measurements": "None of these values has been checked against measurements.", "atoms_in_the_cell": {"Ge": 28, "Se": 28, "Si": 13, "Te": 12}, "shows_crystalline_order": false, "formation_energy_ev_per_atom": -0.1, "r2scan_gap_ev": 0.576, "r2scan_gap_without_tail_states_ev": 1.305, "hse06_gap_ev": 0.853, "hse06_gap_without_tail_states_ev": 1.685, "relaxation": {"converged": true, "steps": 8, "energy_change_ev": -1.734, "largest_force_left_ev_per_angstrom": 0.047}, "structure_from_the_learned_potential": {"cubic_cell_side_angstrom": 13.312, "positions_angstrom": {"Ge": [[3.092, 4.098, 11.178], [7.976, 5.953, 3.068], [3.653, 3.159, 1.982], [0.387, 7.643, 3.584], [11.675, 4.498, 5.362], [11.26, 0.426, 10.31], [9.66, 1.233, 12.076], [6.716, 10.229, 12.266], [4.344, 7.213, 3.611], [12.312, 2.327, 2.088], [7.319, 2.451, 3.543], [10.559, 7.955, 9.102], [0.706, 1.261, 5.596], [10.364, 0.973, 1.141], [1.751, 9.793, 12.439], [6.158, 7.23, 1.982], [1.693, 11.211, 5.715], [2.474, 7.986, 2.182], [1.416, 2.071, 1.148], [11.739, 6.078, 3.422], [5.471, 8.56, 10.874], [3.001, 8.366, 10.669], [7.233, 0.844, 7.165], [8.761, 0.4, 2.972], [7.939, 11.181, 2.871], [0.012, 11.084, 1.626], [3.868, 2.505, 9.352], [7.275, 9.334, 1.191]], "Se": [[13.105, 8.989, 0.258], [2.549, 0.084, 0.311], [4.939, 8.562, 5.488], [5.416, 1.312, 2.219], [6.195, 6.419, 11.654], [9.651, 3.612, 11.805], [4.876, 3.756, 13.233], [11.893, 5.853, 10.443], [6.517, 8.285, 8.697], [10.446, 7.574, 6.617], [8.803, 10.18, 11.068], [1.347, 6.941, 5.699], [9.08, 9.4, 4.25], [5.089, 1.523, 6.02], [10.248, 12.357, 8.6], [3.144, 0.274, 9.855], [1.072, 2.868, 12.003], [12.185, 4.685, 1.506], [6.065, 12.558, 12.426], [8.236, 3.939, 1.819], [2.678, 6.528, 0.233], [3.095, 10.091, 1.221], [3.888, 5.824, 8.08], [3.019, 9.513, 8.487], [8.883, 4.646, 8.406], [5.871, 11.5, 4.269], [0.244, 12.746, 7.026], [7.668, 5.336, 5.379]], "Si": [[4.853, 0.201, 4.182], [2.434, 6.138, 9.877], [4.519, 7.998, 7.65], [12.035, 2.231, 4.516], [10.61, 4.054, 9.78], [1.732, 0.633, 11.591], [9.774, 7.567, 2.99], [7.596, 0.312, 11.121], [0.263, 5.182, 6.737], [9.716, 5.438, 6.424], [4.942, 6.069, 0.206], [0.262, 6.345, 8.882], [8.324, 11.929, 9.699]], "Te": [[13.271, 12.231, 11.121], [4.301, 4.668, 4.105], [10.3, 0.491, 5.089], [13.061, 8.824, 8.848], [12.101, 2.353, 8.724], [6.479, 11.699, 8.046], [9.55, 8.114, 0.556], [2.298, 13.263, 3.837], [12.893, 10.088, 4.191], [6.619, 2.148, 9.621], [10.729, 11.705, 1.027], [1.962, 3.239, 6.813]]}}, "structure_relaxed_by_dft": {"cubic_cell_side_angstrom": 13.312, "positions_angstrom": {"Ge": [[3.177, 3.943, 11.061], [8.078, 5.915, 3.101], [3.719, 3.171, 1.99], [0.42, 7.739, 3.614], [11.676, 4.54, 5.237], [11.203, 0.495, 10.382], [9.537, 1.281, 12.071], [6.72, 10.143, 12.235], [4.314, 7.179, 3.757], [12.188, 2.47, 1.944], [7.118, 2.64, 3.792], [10.436, 7.909, 9.107], [0.666, 1.409, 5.546], [10.381, 0.85, 1.051], [1.95, 10.117, 12.524], [6.177, 7.206, 2.182], [1.626, 11.231, 5.585], [2.506, 7.984, 2.242], [1.462, 2.146, 1.169], [11.786, 6.155, 3.321], [5.356, 8.517, 10.924], [2.882, 8.385, 10.759], [7.217, 0.904, 7.133], [8.684, 0.461, 2.881], [7.979, 11.097, 2.834], [13.244, 11.141, 1.462], [4.009, 2.386, 9.173], [7.316, 9.26, 1.167]], "Se": [[0.024, 8.983, 0.238], [2.639, 0.237, 0.277], [5.267, 8.326, 5.628], [5.397, 1.324, 2.281], [6.163, 6.409, 11.732], [9.628, 3.67, 11.786], [4.877, 3.784, 13.19], [11.8, 5.965, 10.318], [6.541, 8.32, 8.848], [10.742, 7.408, 6.656], [8.759, 10.158, 10.994], [1.47, 7.071, 5.677], [9.007, 9.324, 4.294], [4.873, 1.301, 6.101], [10.186, 12.543, 8.631], [3.032, 0.267, 9.814], [1.071, 2.935, 12.02], [11.962, 4.808, 1.314], [6.063, 12.46, 12.59], [8.295, 3.782, 1.99], [2.717, 6.27, 0.564], [3.451, 9.905, 1.233], [3.948, 5.748, 8.134], [2.991, 9.397, 8.525], [8.92, 4.489, 8.32], [5.639, 11.388, 4.1], [0.265, 12.848, 6.917], [7.661, 5.359, 5.407]], "Si": [[4.759, 0.123, 4.195], [2.459, 6.103, 9.901], [4.564, 7.94, 7.765], [12.005, 2.272, 4.378], [10.613, 4.033, 9.776], [1.699, 0.683, 11.558], [9.792, 7.571, 2.966], [7.507, 0.209, 11.171], [0.221, 5.362, 6.594], [9.742, 5.406, 6.386], [5.022, 6.076, 0.35], [0.262, 6.412, 8.817], [8.242, 11.917, 9.631]], "Te": [[13.124, 12.339, 11.338], [4.367, 4.565, 4.151], [10.354, 0.468, 4.952], [12.992, 8.875, 8.942], [12.298, 2.388, 8.971], [6.614, 11.682, 7.786], [9.67, 8.181, 0.547], [2.174, 0.031, 3.755], [12.816, 10.161, 4.088], [6.672, 2.127, 9.752], [10.622, 11.57, 0.844], [1.842, 3.372, 6.78]]}}, "run_times": ["a learned potential's quench at 0.5 K/ps in LAMMPS, 4 melts to a run, 4 runs (399 to 400 atoms): 5,292 to 5,705 s each on 4 vCPUs (AMD EPYC).", "a learned potential's quench of 6 small cells in LAMMPS (81 atoms): 304 s on 4 vCPUs (Intel Xeon).", "r²SCAN-D3 relaxation, 6 runs (80 to 82 atoms): 85 to 178 s each on 16 vCPUs (AMD EPYC, Intel Xeon).", "r²SCAN-D3 single point, 6 runs (80 to 82 atoms): 9 to 22 s each on 16 vCPUs (AMD EPYC, Intel Xeon).", "HSE06 single point, 6 runs (80 to 82 atoms): 27 to 56 s each on 16 vCPUs (AMD EPYC, Intel Xeon)."]}